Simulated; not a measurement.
{"material": "P-62m Pd₂Ge(10-10) on P-3m1 SrMg₂N₂(10-11)", "family": "metals on semiconductors and insulators", "design": {"substrate": "SrMg2N2", "film": "Pd2Ge", "fit": 1}, "method": "One abrupt interface between two stoichiometric slabs in vacuum, at 0 K, with the film strained to the substrate. Indices are on the axes of each space group's standard setting. Each crystal was relaxed beforehand in r²SCAN+rVV10 in VASP. The learned potential PET-MAD ranked its faces and endings, and with D3 chose the arrangement, and but for magnetic metals and some other magnets set the film's thinning and inner displacements and each slab's far face, which DFT holds as they are. r²SCAN+rVV10 in our DFT code (PAW, 480 eV, dipole correction) relaxed up to 6 Å on each side of the interface, and the same atoms of each slab alone, for up to three pairs of endings. The values are those of the pair with the highest work of separation less the cost of its two cuts, which is the potential's less what the bare slabs gain in DFT. Band edges are those of the unstrained bulk crystals in HSE06, plus any spin–orbit shift from r²SCAN in VASP, lined up by the atoms' potentials in each slab's middle, and followed to the interface along any field there.", "check_against_measurements": {"summary": "The barriers were compared with published measurements on 249 pairs, whatever face was measured and with a pair's two barriers related by its measured gap, and were 0.45 eV off for electrons and 0.53 for holes (root mean square), with the largest misses on wide gaps. Their differences between two substrates under one metal beat predicting none, though for electrons only narrowly without the gaps of over 5 eV, but those between two metals on one substrate didn't: they were 0.44 eV off against 0.38, though 70% of those measured at 0.2 eV or more had the right sign. The works were compared with those of 62 pairs, mostly from liquid drops on ceramics or glass and then raised by 28% (the median by which the solid metals' calculated surface energies exceed their liquids' measured surface tensions), and were 0.76 J/m² too high on average, most of all on nitrides, SiC and diamond, and their differences were worse than predicting none (1.04 against 0.54 J/m²). The dipole is unchecked. Where two metals' barriers were calculated to differ by 0.65 eV or more, the measured difference was typically a third of that, so a ranking of metals is the calculation's, and may not hold in real contacts. The 25 electron barriers that were calculated at 0.6 eV or less, with 1.5 eV or more for holes, were 0.5 eV too low on average. About a fifth of the library was added after this comparison: most of its magnets, ordered alloys and semimetals, every crystal of over 24 atoms, and those with Pr, Nd or a noble gas. Eleven electron barriers with those metals, seven of them Cr's, were then 0.77 eV off, or 0.43 without Cr on BN, which was 2.2 eV too low. Three more were stopped unfinished.", "properties": {"electron barrier": {"bar": "missed, with an error in a change of substrate of 0.63 eV, against a bar of 0.40 and 1.31 for predicting no change", "least_change_taken_as_resolved": "0.65 eV"}, "hole barrier": {"bar": "missed, with an error in a change of substrate of 0.80 eV, against a bar of 0.40 and 1.71 for predicting no change", "least_change_taken_as_resolved": "0.8 eV"}}, "failed": {"a barrier's change between two metals on one substrate": "an error of 0.44 eV, against a bar of 0.40 and 0.38 for predicting no change", "work of separation": "an error in a change of 1.04 J/m², against a bar of 0.45 and 0.54 for predicting no change"}}, "known_limit": "Against measurements of liquid metals on crystals with a gap, this method's works of separation did worse than predicting no change. They are those of ideal, clean faces, and can be many times the measured ones, above all on diamond, SiC and nitrides.", "warnings": ["Nothing tests how far the two crystals would react in time, or whether this interface could be grown. Other faces, endings or oxygen contents can give very different values."], "caution": "Some of these results are doubtful; see the notes after them.", "substrate": {"formula": "SrMg2N2", "space_group": "P-3m1", "lattice_lengths_A": [3.603, 3.603, 6.334], "face": "(10-11)", "cells_in_the_ending": 1, "outer_planes_before_relaxing": "Mg, SrN₂ at 0.8 Å, Mg at 1.7 Å, Mg at 2.8 Å", "on_the_relaxed_bare_face": "each element's outermost atom lies at a depth of 0.0 Å for Mg, 0.5 Å for Sr and 0.5 Å for N", "hse06_gap_eV": 2.95, "r2scan_rvv10_gap_without_spin_orbit_coupling_eV": 2.42, "spin_orbit_coupling_included": true, "bare_ionisation_energy_eV": 3.59, "bare_electron_affinity_eV": 0.64}, "film": {"formula": "Pd2Ge", "space_group": "P-62m", "lattice_lengths_A": [6.668, 6.668, 3.485], "face": "(10-10)", "cells_in_the_ending": 1, "outer_planes_before_relaxing": "Pd, Ge at 0.4 Å, Pd at 0.7 Å, Pd at 2.0 Å", "on_the_relaxed_bare_face": "each element's outermost atom lies at a depth of 0.0 Å for Pd and 0.2 Å for Ge", "note": "The lattice lengths are the unstrained crystal's, and the bare levels the strained film's.", "bare_work_function_eV": 4.66}, "fit": "4 cells of Pd₂Ge(10-10) on 4 of SrMg₂N₂(10-11), with [0001] along [2-1-1-3], in 101.7 Å² and 212 atoms; the film is strained by +4.9% and +4.3% in the plane and −5.8% along its normal", "values": {"electron_barrier_eV": 1.62, "hole_barrier_eV": 1.33, "work_of_separation_J_per_m2": 1.47, "shortest_distance_across_A": 1.93, "interface_dipole_eV": 2.4}, "standard_errors": {}, "definitions": {"electron_barrier_eV": "The substrate's conduction edge less the Fermi level.", "hole_barrier_eV": "The Fermi level less the substrate's valence edge.", "work_of_separation_J_per_m2": "The energy to part the interface into two relaxed slabs, with the film still strained.", "shortest_distance_across_A": "The shortest distance between an atom of the substrate and one of the film.", "interface_dipole_eV": "How far joining raises the film's levels against the substrate's, from where a common vacuum level puts them."}, "search": ["the learned potential PET-MAD, with D3's dispersion, relaxed 48 placings of 3 pairs of endings, and has a work of separation of 1.65 J/m² for this one", "SrMg₂N₂ ends, before relaxing and in one cell of its face, in Mg, SrN₂ at 0.8 Å, Mg at 1.7 Å, Mg at 2.8 Å", "Pd₂Ge ends, before relaxing and in one cell of its face, in Pd, Ge at 0.4 Å, Pd at 0.7 Å, Pd at 2.0 Å"], "other_endings": ["in the same DFT with Pd₂Ge ending in Pd₂Ge, Pd at 1.5 Å, Ge at 1.9 Å, Pd at 2.3 Å, which ranks 0.20 J/m² behind: electron barrier 1.93 eV, hole barrier 1.01 eV, dipole +2.20 eV and work of separation 1.28 J/m², with a bare work function of 4.77 eV for Pd₂Ge and Ge–N nearest across (its joined cell's furthest atom, of Ge, moved 0.81 Å)", "in the same DFT with Pd₂Ge ending in Pd, Ge at 0.3 Å, Pd at 0.7 Å, Pd₂Ge at 2.3 Å, which ranks 0.21 J/m² behind: electron barrier 1.83 eV, hole barrier 1.12 eV, dipole +2.14 eV and work of separation 1.18 J/m², with a bare work function of 4.61 eV for Pd₂Ge and Pd–N nearest across (its joined cell's furthest atom, of Pd, moved 1.19 Å; less sure, for a slab that may have changed form)"], "bonding": "shortest distance across 1.93 Å (Ge–N, the film's atom first); contacts within 1.17 times their covalent radii and 0.7 Å of both atoms' shortest: Ge–N 1.0 per nm² at 1.93 Å, Pd–N 2.9 per nm² at 2.29–2.37 Å, Pd–Mg 9.8 per nm² at 2.53–3.00 Å, Ge–Mg 1.0 per nm² at 2.94 Å, Pd–Sr 4.9 per nm² at 2.95–3.55 Å, Ge–Sr 2.9 per nm² at 3.06–3.45 Å", "structure": {"cell_A": [[1.801, 7.061, 0.0], [-14.411, 0.0, 0.0], [0.0, 0.0, 43.2]], "symbols": "Mg N Sr N Mg Mg N Sr N Mg Mg N Sr N Mg Mg N Sr N Mg Mg N Sr N Mg Mg N Sr N Mg Mg N Sr N Mg Mg N Sr N Mg Mg N Sr N Mg Mg N Sr N Mg Mg N Sr N Mg Mg N Sr N Mg Mg N Sr N Mg Mg N Sr N Mg Mg N Sr N Mg Mg N Sr N Mg Mg N Sr N Mg Mg N Sr N Mg Mg N Sr N Mg Mg N Sr N Mg Mg N Sr N Mg Mg N Sr N Mg Mg N Sr N Mg Mg N Sr N Mg Mg N Sr N Mg Mg N Sr N Mg Mg N Sr N Mg Mg N Sr N Mg Pd Pd Ge Pd Ge Pd Pd Ge Pd Pd Pd Ge Pd Ge Pd Pd Ge Pd Pd Pd Ge Pd Ge Pd Pd Ge Pd Pd Pd Ge Pd Ge Pd Pd Ge Pd Pd Pd Ge Pd Ge Pd Pd Ge Pd Pd Pd Ge Pd Ge Pd Pd Ge Pd Pd Pd Ge Pd Ge Pd Pd Ge Pd Pd Pd Ge Pd Ge Pd Pd Ge Pd", "substrate_atoms": 140, "positions_from_the_learned_potential_A": [[-10.81, 2.78, 7.01], [-9.01, 3.72, 7.52], [-10.81, 5.92, 7.48], [-10.81, 0.82, 7.93], [-9.01, 1.74, 8.61], [-9.01, 4.22, 9.6], [-10.81, 5.17, 10.29], [-10.81, 0.13, 10.48], [-9.01, 2.23, 10.66], [-10.81, 3.18, 11.3], [-10.81, 5.59, 12.43], [-9.01, 6.55, 13.12], [-9.01, 1.55, 13.26], [-10.81, 3.6, 13.41], [-9.01, 4.56, 14.1], [-9.01, 6.97, 15.23], [-9.01, 0.87, 15.92], [-10.81, 2.92, 16.06], [-9.01, 4.98, 16.21], [-10.81, 5.94, 16.9], [-9.01, 1.29, 18.03], [-10.81, 2.25, 18.72], [-9.01, 4.3, 18.86], [-10.81, 6.36, 19.01], [-10.81, 0.26, 19.69], [-10.83, 2.67, 20.85], [-9.02, 3.59, 21.56], [-10.8, 5.77, 21.68], [-10.81, 0.69, 21.86], [-9.02, 1.63, 22.49], [-9.02, 4.12, 23.65], [-10.81, 5.11, 24.28], [-10.84, 0.05, 24.66], [-9.01, 2.2, 24.84], [-10.96, 3.29, 25.42], [-7.21, 2.78, 7.01], [-5.41, 3.72, 7.52], [-7.2, 5.92, 7.48], [-7.21, 0.82, 7.93], [-5.41, 1.74, 8.61], [-5.4, 4.22, 9.6], [-7.21, 5.17, 10.29], [-7.21, 0.13, 10.48], [-5.4, 2.23, 10.66], [-7.21, 3.18, 11.3], [-7.21, 5.59, 12.43], [-5.4, 6.55, 13.12], [-5.4, 1.55, 13.26], [-7.21, 3.6, 13.41], [-5.4, 4.56, 14.1], [-5.4, 6.97, 15.23], [-5.4, 0.87, 15.92], [-7.21, 2.92, 16.06], [-5.4, 4.98, 16.21], [-7.21, 5.94, 16.9], [-5.4, 1.29, 18.03], [-7.21, 2.25, 18.72], [-5.4, 4.3, 18.86], [-7.21, 6.36, 19.01], [-7.21, 0.26, 19.69], [-7.21, 2.67, 20.84], [-5.39, 3.6, 21.47], [-7.22, 5.69, 21.68], [-7.23, 0.68, 21.83], [-5.41, 1.59, 22.48], [-5.35, 4.04, 23.53], [-7.18, 4.99, 24.12], [-5.44, 6.94, 24.61], [-5.38, 2.07, 24.53], [-7.05, 3.2, 25.23], [-3.61, 2.78, 7.01], [-1.8, 3.72, 7.52], [-3.6, 5.92, 7.48], [-3.6, 0.82, 7.93], [-1.8, 1.74, 8.61], [-1.8, 4.22, 9.6], [-3.6, 5.17, 10.29], [-3.6, 0.13, 10.48], [-1.8, 2.23, 10.66], [-3.6, 3.18, 11.3], [-3.6, 5.59, 12.43], [-1.8, 6.55, 13.12], [-1.8, 1.55, 13.26], [-3.6, 3.6, 13.41], [-1.8, 4.56, 14.1], [-1.8, 6.97, 15.23], [-1.8, 0.87, 15.92], [-3.6, 2.92, 16.06], [-1.8, 4.98, 16.21], [-3.6, 5.94, 16.9], [-1.8, 1.29, 18.03], [-3.6, 2.25, 18.72], [-1.8, 4.3, 18.86], [-3.6, 6.36, 19.01], [-3.6, 0.26, 19.69], [-3.6, 2.65, 20.82], [-1.81, 3.6, 21.46], [-3.61, 5.69, 21.63], [-3.6, 0.66, 21.8], [-1.76, 1.6, 22.48], [-1.82, 4.04, 23.54], [-3.61, 4.99, 24.22], [-1.79, 6.95, 24.42], [-1.74, 2.13, 24.53], [-3.57, 2.92, 25.29], [-0.0, 2.78, 7.01], [-12.61, 3.72, 7.52], [0.0, 5.92, 7.48], [-0.0, 0.82, 7.93], [-12.61, 1.74, 8.61], [-12.61, 4.22, 9.6], [-0.0, 5.17, 10.29], [-0.0, 0.13, 10.48], [-12.61, 2.23, 10.66], [-0.0, 3.18, 11.3], [-0.0, 5.59, 12.43], [-12.61, 6.55, 13.12], [-12.61, 1.55, 13.26], [-0.0, 3.6, 13.41], [-12.61, 4.56, 14.1], [-12.61, 6.97, 15.23], [-12.61, 0.87, 15.92], [0.0, 2.92, 16.06], [-12.61, 4.98, 16.21], [0.0, 5.94, 16.9], [-12.61, 1.29, 18.03], [0.0, 2.25, 18.72], [-12.61, 4.3, 18.86], [-0.0, 6.36, 19.01], [0.0, 0.26, 19.69], [0.01, 2.67, 20.82], [-12.6, 3.63, 21.47], [0.01, 5.69, 21.62], [0.02, 0.69, 21.79], [-12.64, 1.63, 22.55], [-12.55, 4.14, 23.5], [0.0, 5.03, 24.06], [1.63, 6.99, 24.83], [-12.55, 2.21, 24.57], [0.1, 3.18, 25.08], [-9.48, 4.12, 35.87], [-7.56, 1.73, 36.0], [-5.45, 3.06, 36.19], [-11.74, 2.82, 34.82], [-9.32, 2.2, 34.38], [-6.52, 3.34, 33.84], [-10.11, 4.27, 32.89], [-5.89, 1.3, 32.51], [-8.36, 1.94, 32.17], [-6.06, 3.23, 30.77], [-11.06, 2.59, 30.7], [-8.93, 3.96, 30.68], [-8.35, 1.94, 29.36], [-12.78, 2.88, 28.94], [-10.39, 3.37, 28.09], [-6.57, 3.42, 27.78], [-8.98, 1.8, 26.74], [-12.81, 1.68, 26.85], [-2.72, 2.36, 35.87], [0.99, 7.02, 36.0], [-13.11, 1.3, 36.19], [-4.99, 1.06, 34.82], [-2.56, 0.44, 34.38], [0.24, 1.57, 33.84], [-3.36, 2.51, 32.89], [-11.74, 6.59, 32.51], [-1.61, 0.17, 32.17], [-13.81, 1.44, 30.8], [-4.2, 0.87, 30.81], [-2.08, 2.18, 30.71], [-1.49, 0.25, 29.21], [-5.92, 1.27, 29.03], [-3.67, 2.67, 28.64], [-1.36, 2.26, 26.93], [-3.05, 0.57, 27.35], [-5.33, 1.21, 26.67], [-10.38, 0.59, 35.87], [-6.66, 5.26, 36.0], [-4.55, 6.59, 36.19], [-10.84, 6.35, 34.82], [-8.42, 5.73, 34.38], [-5.61, 6.87, 33.84], [-11.01, 0.74, 32.89], [-4.99, 4.83, 32.51], [-7.46, 5.47, 32.17], [-5.18, 6.77, 30.78], [-10.21, 6.18, 30.54], [-9.79, 0.4, 30.69], [-7.34, 5.42, 29.45], [-11.64, 7.0, 28.58], [-10.62, 0.39, 28.14], [-5.84, 6.92, 27.66], [-8.52, 4.99, 27.36], [-10.73, 5.73, 26.68], [-1.82, 5.89, 35.87], [0.09, 3.49, 36.0], [-12.21, 4.83, 36.19], [-4.09, 4.59, 34.82], [-1.66, 3.97, 34.38], [1.14, 5.1, 33.84], [-2.46, 6.04, 32.89], [-12.64, 3.06, 32.51], [-0.71, 3.7, 32.17], [-12.9, 4.99, 30.75], [-3.36, 4.41, 30.77], [-1.05, 5.68, 30.73], [-0.75, 3.64, 29.26], [-4.83, 4.91, 28.76], [-2.57, 6.14, 28.8], [1.21, 5.0, 27.75], [-1.25, 4.77, 27.07], [-3.63, 5.23, 26.49]], "relaxed_positions_A": [[-10.81, 2.78, 7.01], [-9.01, 3.72, 7.52], [-10.81, 5.92, 7.48], [-10.81, 0.82, 7.93], [-9.01, 1.74, 8.61], [-9.01, 4.22, 9.6], [-10.81, 5.17, 10.29], [-10.81, 0.13, 10.48], [-9.01, 2.23, 10.66], [-10.81, 3.18, 11.3], [-10.81, 5.59, 12.43], [-9.01, 6.55, 13.12], [-9.01, 1.55, 13.26], [-10.81, 3.6, 13.41], [-9.01, 4.56, 14.1], [-9.01, 6.97, 15.23], [-9.01, 0.87, 15.92], [-10.81, 2.92, 16.06], [-9.01, 4.98, 16.21], [-10.81, 5.94, 16.9], [-9.01, 1.29, 18.03], [-10.81, 2.25, 18.72], [-9.01, 4.3, 18.86], [-10.81, 6.36, 19.01], [-10.81, 0.26, 19.69], [-10.83, 2.67, 20.85], [-9.03, 3.58, 21.57], [-10.81, 5.77, 21.69], [-10.81, 0.69, 21.86], [-9.01, 1.62, 22.48], [-9.04, 4.12, 23.66], [-10.82, 5.12, 24.26], [-10.88, 0.09, 24.65], [-9.03, 2.19, 24.9], [-10.99, 3.33, 25.46], [-7.21, 2.78, 7.01], [-5.41, 3.72, 7.52], [-7.2, 5.92, 7.48], [-7.21, 0.82, 7.93], [-5.41, 1.74, 8.61], [-5.4, 4.22, 9.6], [-7.21, 5.17, 10.29], [-7.21, 0.13, 10.48], [-5.4, 2.23, 10.66], [-7.21, 3.18, 11.3], [-7.21, 5.59, 12.43], [-5.4, 6.55, 13.12], [-5.4, 1.55, 13.26], [-7.21, 3.6, 13.41], [-5.4, 4.56, 14.1], [-5.4, 6.97, 15.23], [-5.4, 0.87, 15.92], [-7.21, 2.92, 16.06], [-5.4, 4.98, 16.21], [-7.21, 5.94, 16.9], [-5.4, 1.29, 18.03], [-7.21, 2.25, 18.72], [-5.4, 4.3, 18.86], [-7.21, 6.36, 19.01], [-7.21, 0.26, 19.69], [-7.21, 2.67, 20.84], [-5.4, 3.59, 21.48], [-7.23, 5.69, 21.69], [-7.23, 0.66, 21.83], [-5.43, 1.57, 22.48], [-5.36, 4.01, 23.53], [-7.18, 4.96, 24.14], [-5.45, 6.9, 24.66], [-5.39, 2.04, 24.54], [-7.07, 3.16, 25.24], [-3.61, 2.78, 7.01], [-1.8, 3.72, 7.52], [-3.6, 5.92, 7.48], [-3.6, 0.82, 7.93], [-1.8, 1.74, 8.61], [-1.8, 4.22, 9.6], [-3.6, 5.17, 10.29], [-3.6, 0.13, 10.48], [-1.8, 2.23, 10.66], [-3.6, 3.18, 11.3], [-3.6, 5.59, 12.43], [-1.8, 6.55, 13.12], [-1.8, 1.55, 13.26], [-3.6, 3.6, 13.41], [-1.8, 4.56, 14.1], [-1.8, 6.97, 15.23], [-1.8, 0.87, 15.92], [-3.6, 2.92, 16.06], [-1.8, 4.98, 16.21], [-3.6, 5.94, 16.9], [-1.8, 1.29, 18.03], [-3.6, 2.25, 18.72], [-1.8, 4.3, 18.86], [-3.6, 6.36, 19.01], [-3.6, 0.26, 19.69], [-3.6, 2.65, 20.83], [-1.82, 3.61, 21.46], [-3.62, 5.68, 21.63], [-3.61, 0.65, 21.81], [-1.77, 1.59, 22.48], [-1.84, 4.03, 23.53], [-3.62, 4.96, 24.24], [-1.82, 6.95, 24.41], [-1.75, 2.13, 24.53], [-3.58, 2.9, 25.28], [-0.0, 2.78, 7.01], [-12.61, 3.72, 7.52], [0.0, 5.92, 7.48], [-0.0, 0.82, 7.93], [-12.61, 1.74, 8.61], [-12.61, 4.22, 9.6], [-0.0, 5.17, 10.29], [-0.0, 0.13, 10.48], [-12.61, 2.23, 10.66], [-0.0, 3.18, 11.3], [0.0, 5.59, 12.43], [-12.61, 6.55, 13.12], [-12.61, 1.55, 13.26], [0.0, 3.6, 13.41], [-12.61, 4.56, 14.1], [-12.61, 6.97, 15.23], [-12.61, 0.87, 15.92], [0.0, 2.92, 16.06], [-12.61, 4.98, 16.21], [0.0, 5.94, 16.9], [-12.61, 1.29, 18.03], [0.0, 2.25, 18.72], [-12.61, 4.3, 18.86], [0.0, 6.36, 19.01], [0.0, 0.26, 19.69], [0.0, 2.67, 20.82], [-12.6, 3.64, 21.46], [0.01, 5.69, 21.62], [0.01, 0.68, 21.79], [-12.65, 1.63, 22.54], [-12.55, 4.13, 23.49], [-0.01, 5.02, 24.07], [1.6, 6.97, 24.86], [-12.54, 2.22, 24.57], [0.08, 3.14, 25.05], [-9.42, 4.13, 35.9], [-7.51, 1.73, 36.04], [-5.4, 3.07, 36.22], [-11.69, 2.83, 34.85], [-9.26, 2.21, 34.41], [-6.46, 3.34, 33.88], [-10.06, 4.28, 32.93], [-5.83, 1.31, 32.54], [-8.31, 1.94, 32.2], [-6.01, 3.24, 30.79], [-11.01, 2.58, 30.72], [-8.88, 3.96, 30.72], [-8.32, 1.98, 29.33], [-12.72, 2.89, 28.95], [-10.37, 3.46, 28.12], [-6.49, 3.48, 27.77], [-9.04, 1.82, 26.8], [-12.84, 1.67, 26.86], [-2.67, 2.36, 35.9], [1.05, 7.03, 36.04], [-13.05, 1.3, 36.22], [-4.94, 1.06, 34.85], [-2.51, 0.44, 34.41], [0.29, 1.58, 33.88], [-3.3, 2.51, 32.93], [-11.69, 6.6, 32.54], [-1.56, 0.18, 32.2], [-13.75, 1.45, 30.8], [-4.17, 0.88, 30.83], [-2.03, 2.2, 30.74], [-1.47, 0.29, 29.21], [-5.9, 1.3, 29.04], [-3.66, 2.65, 28.66], [-1.35, 2.33, 26.97], [-2.99, 0.56, 27.33], [-5.31, 1.21, 26.68], [-10.32, 0.6, 35.9], [-6.61, 5.26, 36.04], [-4.5, 6.6, 36.22], [-10.79, 6.36, 34.85], [-8.36, 5.74, 34.41], [-5.56, 6.87, 33.88], [-10.96, 0.75, 32.93], [-4.93, 4.84, 32.54], [-7.41, 5.47, 32.2], [-5.12, 6.76, 30.79], [-10.14, 6.2, 30.59], [-9.71, 0.41, 30.72], [-7.34, 5.43, 29.45], [-11.59, 6.98, 28.63], [-10.62, 0.43, 28.16], [-5.84, 6.94, 27.67], [-8.47, 5.07, 27.34], [-10.72, 5.79, 26.7], [-1.77, 5.89, 35.9], [0.14, 3.5, 36.04], [-12.15, 4.83, 36.22], [-4.03, 4.59, 34.85], [-1.61, 3.97, 34.41], [1.19, 5.11, 33.88], [-2.4, 6.04, 32.93], [-12.59, 3.07, 32.54], [-0.66, 3.71, 32.2], [-12.83, 5.0, 30.8], [-3.29, 4.4, 30.79], [-1.02, 5.71, 30.76], [-0.72, 3.68, 29.26], [-4.79, 4.94, 28.82], [-2.56, 6.17, 28.81], [1.26, 5.02, 27.81], [-1.19, 4.87, 27.05], [-3.64, 5.19, 26.52]], "largest_force_eV_per_A": 0.028}, "notes_on_the_results": {"warnings": ["The joined cell has rearranged, moving an atom of Pd in Pd₂Ge by 1.7 Å, and another search could end elsewhere.", "Alone, the slab of Pd₂Ge has rearranged, moving an atom of Ge by 1.8 Å. Its bare levels are that slab's, and the work is measured against it."]}, "run_times": ["structure search with the learned potential PET-MAD and D3 (212 atoms): 464 s on 16 vCPUs (AMD EPYC).", "r²SCAN+rVV10 potentials and edges of a bulk crystal in our DFT code (5 atoms): 6 s on 16 vCPUs (AMD EPYC).", "HSE06 band edges of a bulk crystal in our DFT code (5 atoms): 9 s on 16 vCPUs (Intel Xeon).", "r²SCAN+rVV10 relaxation of a slab in our DFT code, 7 runs (72 to 212 atoms): 123 to 1,430 s each on 16 vCPUs (AMD EPYC, Intel Xeon).", "r²SCAN+rVV10 single point of a slab in our DFT code, 7 runs (72 to 212 atoms): 102 to 1,374 s each on 16 vCPUs (Intel Xeon)."]}